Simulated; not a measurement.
{"series": "Diffusion of Co in place of Ta, with one Ta vacancy, along grain boundaries of TaN (WC type)", "what_changes": "the boundary", "about": "These values are gathered from the members' own records, and the series may have further members that aren't given here. A pair of members is compared in the methods that have both. The methods disagree on it if two put it in opposite orders, each by more than any stated margin, and it's otherwise too close to tell if one is within that margin. Signs are counted likewise. A percentage is null where the mean size is within the margin. Agreement between methods doesn't show that they're right.", "quantities": [{"quantity": "migration barrier in the easiest direction, in eV", "methods_and_checks": ["r²SCAN forms and saddles in the DFT code, from a learned potential's search, with the other methods as single points on those structures, scaled to their own lattices. They're at 0 K, with one defect in a small periodic cell. Each migration barrier counts from the lowest state in its own cell, so a boundary that binds the mover can have a higher one than the crystal and still carry more. A migration barrier leaves out the cost of forming the defect. No antisites were sought. Too few measurements could be compared to pass or fail our migration barriers in conducting compounds. The mean error of r²SCAN was 1.56 eV for 3 loosely measured activation energies of guests in films of TiN (205% of their size, with all of ours too high). Such measurements disagree widely, and a film may have open gaps between its grains."], "members": [{"member": "(10-12) twin boundary", "r²SCAN": 3.23, "PBEsol": 3.03, "RPBE": 2.8}, {"member": "(10-11) twin boundary", "r²SCAN": 2.48, "PBEsol": 2.29, "RPBE": 2.23}, {"member": "Σ7 (21-30) twin boundary", "r²SCAN": 2.93, "PBEsol": 2.71, "RPBE": 2.61}, {"member": "(11-21) twin boundary", "r²SCAN": 2.27, "PBEsol": 2.18, "RPBE": 2.04}, {"member": "(11-22) twin boundary", "r²SCAN": 2.33, "PBEsol": 2.18, "RPBE": 2.21}], "agreement": {"margin": 0.05, "PBEsol against r²SCAN": {"on_each_member's_sign": {"agree": 5, "disagree": 0}, "on_each_pair's_order": {"agree": 9, "disagree": 0, "too_close_to_tell": 1}, "mean_difference": -0.17, "mean_absolute_difference_as_percent_of_the_mean_size": 6.4, "mean_absolute_difference_in_changes_between_members_as_percent_of_their_mean_size": 12.3}, "RPBE against r²SCAN": {"on_each_member's_sign": {"agree": 5, "disagree": 0}, "on_each_pair's_order": {"agree": 9, "disagree": 0, "too_close_to_tell": 1}, "mean_difference": -0.27, "mean_absolute_difference_as_percent_of_the_mean_size": 10.2, "mean_absolute_difference_in_changes_between_members_as_percent_of_their_mean_size": 28.2}}}, {"quantity": "segregation energy of the lowest state, in eV (negative where it's bound)", "methods_and_checks": ["r²SCAN forms and saddles in the DFT code, from a learned potential's search, with the other methods as single points on those structures, scaled to their own lattices. They're at 0 K, with one defect in a small periodic cell. Each migration barrier counts from the lowest state in its own cell, so a boundary that binds the mover can have a higher one than the crystal and still carry more. A migration barrier leaves out the cost of forming the defect. No antisites were sought. Too few measurements could be compared to pass or fail our migration barriers in conducting compounds. The mean error of r²SCAN was 1.56 eV for 3 loosely measured activation energies of guests in films of TiN (205% of their size, with all of ours too high). Such measurements disagree widely, and a film may have open gaps between its grains."], "members": [{"member": "(10-12) twin boundary", "r²SCAN": -1.23}, {"member": "(10-11) twin boundary", "r²SCAN": -1.63}, {"member": "Σ7 (21-30) twin boundary", "r²SCAN": -0.52}, {"member": "(11-21) twin boundary", "r²SCAN": -2.1}, {"member": "(11-22) twin boundary", "r²SCAN": -2.89}]}, {"quantity": "migration barrier in the easiest direction less the perfect crystal's, in eV", "methods_and_checks": ["r²SCAN forms and saddles in the DFT code, from a learned potential's search, with the other methods as single points on those structures, scaled to their own lattices. They're at 0 K, with one defect in a small periodic cell. Each migration barrier counts from the lowest state in its own cell, so a boundary that binds the mover can have a higher one than the crystal and still carry more. A migration barrier leaves out the cost of forming the defect. No antisites were sought. Too few measurements could be compared to pass or fail our migration barriers in conducting compounds. The mean error of r²SCAN was 1.56 eV for 3 loosely measured activation energies of guests in films of TiN (205% of their size, with all of ours too high). Such measurements disagree widely, and a film may have open gaps between its grains."], "members": [{"member": "(10-12) twin boundary", "r²SCAN": 0.23}, {"member": "(10-11) twin boundary", "r²SCAN": -0.52}, {"member": "Σ7 (21-30) twin boundary", "r²SCAN": -0.06}, {"member": "(11-21) twin boundary", "r²SCAN": -0.72}, {"member": "(11-22) twin boundary", "r²SCAN": -0.66}]}, {"quantity": "activation energy of that mover's dilute flux in the easiest direction less the perfect crystal's, in eV (with the segregation energy counted)", "methods_and_checks": ["r²SCAN forms and saddles in the DFT code, from a learned potential's search, with the other methods as single points on those structures, scaled to their own lattices. They're at 0 K, with one defect in a small periodic cell. Each migration barrier counts from the lowest state in its own cell, so a boundary that binds the mover can have a higher one than the crystal and still carry more. A migration barrier leaves out the cost of forming the defect. No antisites were sought. Too few measurements could be compared to pass or fail our migration barriers in conducting compounds. The mean error of r²SCAN was 1.56 eV for 3 loosely measured activation energies of guests in films of TiN (205% of their size, with all of ours too high). Such measurements disagree widely, and a film may have open gaps between its grains."], "members": [{"member": "(10-12) twin boundary", "r²SCAN": -1.0}, {"member": "(10-11) twin boundary", "r²SCAN": -2.15}, {"member": "Σ7 (21-30) twin boundary", "r²SCAN": -0.58}, {"member": "(11-21) twin boundary", "r²SCAN": -2.82}, {"member": "(11-22) twin boundary", "r²SCAN": -3.55}]}]}